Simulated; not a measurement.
{"material": "P6₃/mmc MoTe₂(0001) on P-3m1 La₂O₂Se(0001)", "family": "junctions of semiconductors and insulators", "design": {"substrate": "La2O2Se", "film": "MoTe2", "fit": 1}, "method": "One abrupt interface between two stoichiometric slabs in vacuum, at 0 K, with the film strained to the substrate. Indices are on the axes of each space group's standard setting. Each crystal was relaxed beforehand in r²SCAN+rVV10 in VASP. The learned potential PET-MAD ranked its faces and endings, and with D3 chose the arrangement, and but for magnetic metals and some other magnets set the film's thinning and inner displacements and each slab's far face, which DFT holds as they are. r²SCAN+rVV10 in our DFT code (PAW, 480 eV, dipole correction) relaxed up to 6 Å on each side of the interface, and the same atoms of each slab alone, for up to three pairs of endings. The values are those of the pair with the highest work of separation less the cost of its two cuts, which is the potential's less what the bare slabs gain in DFT. Band edges are those of the unstrained bulk crystals in HSE06, plus any spin–orbit shift from r²SCAN in VASP, lined up by the atoms' potentials in each slab's middle, and followed to the interface along any field there.", "check_against_measurements": {"summary": "The valence offsets were compared with published measurements on 103 pairs, whatever face was measured, and the conduction offsets on 40, many of them derived from measured gaps. They were 0.91 and 0.93 eV off (root mean square). Half of the valence offsets were within 0.38 eV, but 19 missed by over 1 eV, and the worst by 3.9 eV. Sorted afterwards, those with a face that is said to be made neutral by a partly filled plane, or with a warning of a field, did no better than predicting no change, and those with a gap of over 6 eV were about 1.2 eV off. The work and the dipole are unchecked. About a fifth of the library was added after this comparison: most of its magnets, ordered alloys and semimetals, every crystal of over 24 atoms, and those with Pr, Nd or a noble gas.", "properties": {"valence offset": {"bar": "missed, with a mean error in a change of 0.92 eV, against a bar of 0.35 and 1.76 for predicting no change", "least_change_taken_as_resolved": "0.95 eV"}, "conduction offset": {"bar": "missed, with a mean error in a change of 0.70 eV, against a bar of 0.35 and 1.42 for predicting no change", "least_change_taken_as_resolved": "0.95 eV"}}}, "warnings": ["Nothing tests how far the two crystals would react in time, or whether this interface could be grown. Other faces, endings or oxygen contents can give very different values."], "substrate": {"formula": "La2O2Se", "space_group": "P-3m1", "lattice_lengths_A": [4.074, 4.074, 7.153], "face": "(0001)", "cells_in_the_ending": 1, "outer_planes_before_relaxing": "O, La at 0.6 Å, Se at 2.7 Å", "on_the_relaxed_bare_face": "each element's outermost atom lies at a depth of 0.0 Å for O, 0.6 Å for La and 2.6 Å for Se", "hse06_gap_eV": 3.26, "r2scan_rvv10_gap_without_spin_orbit_coupling_eV": 2.71, "spin_orbit_coupling_included": true, "bare_ionisation_energy_eV": 4.8, "bare_electron_affinity_eV": 1.54}, "film": {"formula": "MoTe2", "space_group": "P6_3/mmc", "lattice_lengths_A": [3.546, 3.546, 14.239], "face": "(0001)", "cells_in_the_ending": 1, "outer_planes_before_relaxing": "Te, Mo at 1.8 Å", "on_the_relaxed_bare_face": "each element's outermost atom lies at a depth of 0.0 Å for Te and 1.8 Å for Mo", "note": "The lattice lengths are the unstrained crystal's, and the bare levels the strained film's.", "hse06_gap_eV": 1.21, "r2scan_rvv10_gap_without_spin_orbit_coupling_eV": 0.9, "spin_orbit_coupling_included": true, "bare_ionisation_energy_eV": 5.12, "bare_electron_affinity_eV": 3.91}, "fit": "4 cells of MoTe₂(0001) on 3 of La₂O₂Se(0001), with [2-1-10] along [1-100], in 43.1 Å² and 93 atoms; the film is strained by −0.5% and −0.5% in the plane and +0.6% along its normal", "values": {"valence_offset_eV": -0.18, "conduction_offset_eV": -2.23, "work_of_separation_J_per_m2": 0.37, "shortest_distance_across_A": 3.27, "interface_dipole_eV": 0.13, "alignment": "staggered (type II), with the lower conduction edge in MoTe₂ and the higher valence edge in La₂O₂Se"}, "standard_errors": {}, "definitions": {"valence_offset_eV": "The film's valence edge less the substrate's.", "conduction_offset_eV": "The film's conduction edge less the substrate's.", "work_of_separation_J_per_m2": "The energy to part the interface into two relaxed slabs, with the film still strained.", "shortest_distance_across_A": "The shortest distance between an atom of the substrate and one of the film.", "interface_dipole_eV": "How far joining raises the film's levels against the substrate's, from where a common vacuum level puts them."}, "search": ["the learned potential PET-MAD, with D3's dispersion, relaxed 32 placings, and has a work of separation of 0.48 J/m² for this one", "La₂O₂Se ends, before relaxing and in one cell of its face, in O, La at 0.6 Å, Se at 2.7 Å", "MoTe₂ ends, before relaxing and in one cell of its face, in Te, Mo at 1.8 Å"], "other_endings": [], "bonding": "shortest distance across 3.27 Å (Te–O, the film's atom first); contacts within 1.17 times their covalent radii and 0.7 Å of both atoms' shortest: Te–La 7.0 per nm² at 3.73–3.97 Å", "structure": {"cell_A": [[0.0, 7.056, 0.0], [-6.111, -3.528, 0.0], [0.0, 0.0, 61.44]], "symbols": "O La Se La O O La Se La O O La Se La O O La Se La O O La Se La O O La Se La O O La Se La O O La Se La O O La Se La O Te Mo Te Te Mo Te Te Mo Te Te Mo Te Te Mo Te Te Mo Te Te Mo Te Te Mo Te Te Mo Te Te Mo Te Te Mo Te Te Mo Te Te Mo Te Te Mo Te Te Mo Te Te Mo Te", "substrate_atoms": 45, "positions_from_the_learned_potential_A": [[-4.08, 2.35, 6.93], [-2.04, 1.18, 7.47], [-4.07, 0.0, 9.55], [-4.07, 2.35, 11.63], [-2.04, 1.18, 12.26], [-4.07, 2.35, 14.03], [-2.04, 1.18, 14.66], [-4.07, 0.0, 16.72], [-4.07, 2.35, 18.78], [-2.04, 1.18, 19.41], [-4.07, 2.35, 21.18], [-2.04, 1.17, 21.83], [-4.07, 0.0, 23.86], [-4.07, 2.36, 25.95], [-2.04, 1.22, 26.44], [-0.0, 2.35, 6.93], [-4.08, -2.35, 7.47], [-0.0, 0.0, 9.55], [-6.11, -1.18, 11.63], [-4.07, -2.35, 12.26], [-6.11, -1.18, 14.03], [-4.07, -2.35, 14.66], [0.0, 0.0, 16.72], [-6.11, -1.18, 18.78], [-4.07, -2.35, 19.41], [-6.11, -1.18, 21.18], [-4.08, 4.7, 21.82], [-0.0, 0.01, 23.86], [-6.1, -1.16, 25.97], [-4.03, 4.7, 26.45], [-2.04, 5.88, 6.93], [-0.0, 4.7, 7.47], [-2.04, 3.53, 9.55], [-2.04, 5.88, 11.63], [-0.0, 4.7, 12.26], [-2.04, 5.88, 14.03], [-0.0, 4.7, 14.66], [-2.04, 3.53, 16.72], [-2.04, 5.88, 18.78], [-0.0, 4.7, 19.41], [-2.04, 5.88, 21.18], [-6.11, 1.17, 21.82], [-2.03, 3.54, 23.86], [-2.03, 5.88, 25.96], [-6.11, 1.17, 26.46], [-0.64, 2.23, 54.51], [-1.66, 3.99, 52.71], [-0.64, 2.23, 50.91], [-1.65, 3.99, 47.43], [-0.64, 2.23, 45.63], [-1.66, 3.99, 43.83], [-0.64, 2.22, 40.27], [-1.65, 3.99, 38.46], [-0.64, 2.23, 36.66], [-1.72, 3.9, 33.15], [-0.71, 2.14, 31.35], [-1.72, 3.9, 29.53], [-0.64, 5.76, 54.51], [-1.66, 0.47, 52.71], [-0.64, 5.76, 50.91], [-1.65, 0.46, 47.43], [-0.64, 5.75, 45.63], [-1.66, 0.46, 43.83], [-0.64, 5.75, 40.27], [-1.65, 0.46, 38.46], [-0.64, 5.76, 36.66], [-1.71, 0.37, 33.14], [-0.69, 5.65, 31.35], [-1.71, 0.35, 29.57], [-3.69, 0.46, 54.51], [-4.71, 2.23, 52.71], [-3.69, 0.47, 50.91], [-4.71, 2.22, 47.43], [-3.69, 0.46, 45.63], [-4.71, 2.22, 43.83], [-3.69, 0.46, 40.27], [-4.71, 2.23, 38.46], [-3.69, 0.46, 36.66], [-4.76, 2.15, 33.15], [-3.76, 0.38, 31.35], [-4.76, 2.15, 29.55], [-3.69, 3.99, 54.51], [-4.71, -1.3, 52.71], [-3.69, 3.99, 50.91], [-4.71, -1.3, 47.43], [-3.69, 3.99, 45.63], [-4.71, -1.3, 43.83], [-3.69, 3.99, 40.27], [-4.71, -1.3, 38.46], [-3.69, 3.99, 36.66], [-4.78, -1.38, 33.14], [-3.75, 3.92, 31.35], [-4.78, -1.37, 29.55]], "relaxed_positions_A": [[-4.08, 2.35, 6.93], [-2.04, 1.18, 7.47], [-4.07, 0.0, 9.55], [-4.07, 2.35, 11.63], [-2.04, 1.18, 12.26], [-4.07, 2.35, 14.03], [-2.04, 1.18, 14.66], [-4.07, 0.0, 16.72], [-4.07, 2.35, 18.78], [-2.04, 1.18, 19.41], [-4.07, 2.35, 21.18], [-2.04, 1.18, 21.81], [-4.07, 0.0, 23.87], [-4.07, 2.36, 25.92], [-2.04, 1.21, 26.45], [-0.0, 2.35, 6.93], [-4.08, -2.35, 7.47], [-0.0, 0.0, 9.55], [-6.11, -1.18, 11.63], [-4.07, -2.35, 12.26], [-6.11, -1.18, 14.03], [-4.07, -2.35, 14.66], [0.0, 0.0, 16.72], [-6.11, -1.18, 18.78], [-4.07, -2.35, 19.41], [-6.11, -1.18, 21.18], [-4.07, 4.71, 21.81], [0.0, 0.0, 23.87], [-6.11, -1.16, 25.92], [-4.05, 4.7, 26.46], [-2.04, 5.88, 6.93], [-0.0, 4.7, 7.47], [-2.04, 3.53, 9.55], [-2.04, 5.88, 11.63], [0.0, 4.7, 12.26], [-2.04, 5.88, 14.03], [0.0, 4.7, 14.66], [-2.04, 3.53, 16.72], [-2.04, 5.88, 18.78], [0.0, 4.7, 19.41], [-2.04, 5.88, 21.18], [-6.11, 1.18, 21.81], [-2.03, 3.54, 23.87], [-2.03, 5.88, 25.92], [-6.12, 1.17, 26.47], [-0.7, 2.14, 54.52], [-1.72, 3.9, 52.72], [-0.7, 2.14, 50.93], [-1.72, 3.9, 47.44], [-0.7, 2.13, 45.64], [-1.72, 3.9, 43.84], [-0.7, 2.13, 40.28], [-1.72, 3.9, 38.47], [-0.7, 2.14, 36.67], [-1.74, 3.88, 33.18], [-0.73, 2.11, 31.38], [-1.74, 3.88, 29.57], [-0.7, 5.66, 54.52], [-1.72, 0.37, 52.72], [-0.7, 5.67, 50.93], [-1.72, 0.37, 47.44], [-0.7, 5.66, 45.64], [-1.72, 0.37, 43.84], [-0.7, 5.66, 40.28], [-1.72, 0.37, 38.47], [-0.7, 5.66, 36.67], [-1.73, 0.34, 33.18], [-0.7, 5.63, 31.38], [-1.73, 0.32, 29.59], [-3.75, 0.37, 54.52], [-4.77, 2.14, 52.72], [-3.76, 0.37, 50.93], [-4.77, 2.13, 47.44], [-3.76, 0.37, 45.64], [-4.77, 2.13, 43.84], [-3.76, 0.37, 40.28], [-4.77, 2.13, 38.47], [-3.76, 0.37, 36.67], [-4.78, 2.12, 33.18], [-3.77, 0.36, 31.38], [-4.77, 2.13, 29.58], [-3.75, 3.9, 54.52], [-4.77, -1.39, 52.72], [-3.76, 3.9, 50.93], [-4.77, -1.39, 47.44], [-3.76, 3.9, 45.64], [-4.77, -1.39, 43.84], [-3.76, 3.9, 40.28], [-4.77, -1.39, 38.47], [-3.76, 3.9, 36.67], [-4.8, -1.4, 33.17], [-3.77, 3.9, 31.37], [-4.8, -1.39, 29.58]], "largest_force_eV_per_A": 0.01}, "run_times": ["structure search with the learned potential PET-MAD and D3 (93 atoms): 100 s on 16 vCPUs (AMD EPYC).", "r²SCAN+rVV10 potentials and edges of a bulk crystal in our DFT code, 2 runs (5 to 6 atoms): 4 to 5 s each on 16 vCPUs (AMD EPYC).", "HSE06 band edges of a bulk crystal in our DFT code, 2 runs (5 to 6 atoms): 7 to 31 s each on 16 vCPUs (AMD EPYC, Intel Xeon).", "r²SCAN+rVV10 relaxation of a slab in our DFT code, 3 runs (45 to 93 atoms): 43 to 915 s each on 16 vCPUs (AMD EPYC, Intel Xeon).", "r²SCAN+rVV10 single point of a slab in our DFT code, 3 runs (45 to 93 atoms): 50 to 377 s each on 16 vCPUs (AMD EPYC, Intel Xeon)."]}